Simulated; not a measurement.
{"material": "Pm-3m ScAl₃(110) on Ia-3 La₂O₃(110)", "family": "metals on semiconductors and insulators", "design": {"substrate": "La2O3 Ia-3", "film": "ScAl3", "fit": 1}, "method": "One abrupt interface between two stoichiometric slabs in vacuum, at 0 K, with the film strained to the substrate. Indices are on the axes of each space group's standard setting. Each crystal was relaxed beforehand in r²SCAN+rVV10 in VASP. The learned potential PET-MAD ranked its faces and endings, and with D3 chose the arrangement, and but for magnetic metals and some other magnets set the film's thinning and inner displacements and each slab's far face, which DFT holds as they are. r²SCAN+rVV10 in our DFT code (PAW, 480 eV, dipole correction) relaxed up to 6 Å on each side of the interface, and the same atoms of each slab alone, for up to three pairs of endings. The values are those of the pair with the highest work of separation less the cost of its two cuts, which is the potential's less what the bare slabs gain in DFT. Band edges are those of the unstrained bulk crystals in HSE06, plus any spin–orbit shift from r²SCAN in VASP, lined up by the atoms' potentials in each slab's middle, and followed to the interface along any field there.", "check_against_measurements": {"summary": "The barriers were compared with published measurements on 249 pairs, whatever face was measured and with a pair's two barriers related by its measured gap, and were 0.45 eV off for electrons and 0.53 for holes (root mean square), with the largest misses on wide gaps. Their differences between two substrates under one metal beat predicting none, though for electrons only narrowly without the gaps of over 5 eV, but those between two metals on one substrate didn't: they were 0.44 eV off against 0.38, though 70% of those measured at 0.2 eV or more had the right sign. The works were compared with those of 62 pairs, mostly from liquid drops on ceramics or glass and then raised by 28% (the median by which the solid metals' calculated surface energies exceed their liquids' measured surface tensions), and were 0.76 J/m² too high on average, most of all on nitrides, SiC and diamond, and their differences were worse than predicting none (1.04 against 0.54 J/m²). The dipole is unchecked. Where two metals' barriers were calculated to differ by 0.65 eV or more, the measured difference was typically a third of that, so a ranking of metals is the calculation's, and may not hold in real contacts. The 25 electron barriers that were calculated at 0.6 eV or less, with 1.5 eV or more for holes, were 0.5 eV too low on average. About a fifth of the library was added after this comparison: most of its magnets, ordered alloys and semimetals, every crystal of over 24 atoms, and those with Pr, Nd or a noble gas. Eleven electron barriers with those metals, seven of them Cr's, were then 0.77 eV off, or 0.43 without Cr on BN, which was 2.2 eV too low. Three more were stopped unfinished.", "properties": {"electron barrier": {"bar": "missed, with an error in a change of substrate of 0.63 eV, against a bar of 0.40 and 1.31 for predicting no change", "least_change_taken_as_resolved": "0.65 eV"}, "hole barrier": {"bar": "missed, with an error in a change of substrate of 0.80 eV, against a bar of 0.40 and 1.71 for predicting no change", "least_change_taken_as_resolved": "0.8 eV"}}, "failed": {"a barrier's change between two metals on one substrate": "an error of 0.44 eV, against a bar of 0.40 and 0.38 for predicting no change", "work of separation": "an error in a change of 1.04 J/m², against a bar of 0.45 and 0.54 for predicting no change"}}, "known_limit": "Against measurements of liquid metals on crystals with a gap, this method's works of separation did worse than predicting no change. They are those of ideal, clean faces, and can be many times the measured ones, above all on diamond, SiC and nitrides.", "warnings": ["Only those faces of La₂O₃ that have small cells were tried, so it may have one of lower energy.", "Nothing tests how far the two crystals would react in time, or whether this interface could be grown. Other faces, endings or oxygen contents can give very different values."], "substrate": {"formula": "La2O3", "space_group": "Ia-3", "lattice_lengths_A": [11.335, 11.335, 11.335], "face": "(110)", "cells_in_the_ending": 1, "outer_planes_before_relaxing": "La₃O₄, LaO₂ at 0.4 Å, LaO₃ at 2.0 Å, La₃O₃ at 2.4 Å", "on_the_relaxed_bare_face": "each element's outermost atom lies at a depth of 0.0 Å for La and 0.0 Å for O", "hse06_gap_eV": 4.91, "r2scan_rvv10_gap_without_spin_orbit_coupling_eV": 3.78, "spin_orbit_coupling_included": true, "bare_ionisation_energy_eV": 5.04, "bare_electron_affinity_eV": 0.13}, "film": {"formula": "ScAl3", "space_group": "Pm-3m", "lattice_lengths_A": [4.079, 4.079, 4.079], "face": "(110)", "cells_in_the_ending": 1, "outer_planes_before_relaxing": "ScAl, Al₂ at 1.4 Å, ScAl at 2.9 Å", "on_the_relaxed_bare_face": "each element's outermost atom lies at a depth of 0.0 Å for Sc and 0.0 Å for Al", "note": "The lattice lengths are the unstrained crystal's, and the bare levels the strained film's.", "bare_work_function_eV": 3.5}, "fit": "4 cells of ScAl₃(110) on 1 of La₂O₃(110), with [1-1-2] along [1-1-1], in 90.8 Å² and 164 atoms; the film is strained by −1.8% and −1.8% in the plane and +1.1% along its normal", "values": {"electron_barrier_eV": 0.82, "hole_barrier_eV": 4.09, "work_of_separation_J_per_m2": 1.83, "shortest_distance_across_A": 1.84, "interface_dipole_eV": 2.55}, "standard_errors": {"work_of_separation_J_per_m2": 0.05, "electron_barrier_eV": 0.14, "hole_barrier_eV": 0.14, "interface_dipole_eV": 0.08, "shortest_distance_across_A": 0.03}, "definitions": {"electron_barrier_eV": "The substrate's conduction edge less the Fermi level.", "hole_barrier_eV": "The Fermi level less the substrate's valence edge.", "work_of_separation_J_per_m2": "The energy to part the interface into two relaxed slabs, with the film still strained.", "shortest_distance_across_A": "The shortest distance between an atom of the substrate and one of the film.", "interface_dipole_eV": "How far joining raises the film's levels against the substrate's, from where a common vacuum level puts them.", "standard_errors": "Rough allowances for tied endings, a field in a slab, charge in r²SCAN's bands or a semimetal's gap on the k-mesh. They aren't statistical, and leave out the method's own error."}, "search": ["the learned potential PET-MAD, with D3's dispersion, relaxed 32 placings of 4 pairs of endings, and has a work of separation of 1.97 J/m² for this one", "La₂O₃ ends, before relaxing and in one cell of its face, in La₃O₄, LaO₂ at 0.4 Å, LaO₃ at 2.0 Å, La₃O₃ at 2.4 Å", "ScAl₃ ends, before relaxing and in one cell of its face, in ScAl, Al₂ at 1.4 Å, ScAl at 2.9 Å"], "other_endings": ["in the same DFT with La₂O₃ ending in LaO₃, La₃O₃ at 0.4 Å, La₃O₄ at 2.2 Å, LaO₂ at 2.5 Å and ScAl₃ ending in Al₂, ScAl at 1.4 Å, Al₂ at 2.9 Å, which ranks 0.07 J/m² behind: electron barrier 0.79 eV, hole barrier 4.12 eV, dipole +3.06 eV and work of separation 1.76 J/m², with a bare ionisation energy of 5.17 eV for La₂O₃, a bare work function of 4.11 eV for ScAl₃ and Al–O nearest across (its joined cell's furthest atom, of O, moved 0.30 Å)", "in the same DFT with La₂O₃ ending in LaO₃, La₃O₃ at 0.4 Å, La₃O₄ at 2.2 Å, LaO₂ at 2.5 Å, which ranks 0.09 J/m² behind: electron barrier 0.54 eV, hole barrier 4.37 eV, dipole +2.71 eV and work of separation 1.73 J/m², with a bare ionisation energy of 5.17 eV for La₂O₃ and Al–O nearest across (its joined cell's furthest atom, of O, moved 0.41 Å; less sure, for charge in r²SCAN's own bands)", "another pair of endings ties with the first, in this ranking or in the potential's alone, so its values could have come first"], "bonding": "shortest distance across 1.84 Å (Al–O, the film's atom first); contacts within 1.17 times their covalent radii and 0.7 Å of both atoms' shortest: Al–O 2.2 per nm² at 1.84–1.86 Å, Sc–O 6.6 per nm² at 2.00–2.30 Å, Al–La 8.8 per nm² at 3.16–3.75 Å", "structure": {"cell_A": [[9.816, 0.0, 0.0], [-3.272, 9.255, 0.0], [0.0, 0.0, 44.8]], "symbols": "O La O O La La O O La O La O O O La La O O O La O La O O La La O O La O La O O O La La O O O La O La O O La La O O La O La O O O La La O O O La O La O O La La O O La O La O O O La La O O O La O La O O La La O O La O La O O O La La O O O La Al Al Sc Al Al Al Sc Al Al Al Sc Al Al Al Sc Al Al Al Sc Al Al Al Sc Al Al Al Sc Al Al Al Sc Al Al Al Sc Al Al Al Sc Al Al Al Sc Al Al Al Sc Al Al Al Sc Al Al Al Sc Al Al Al Sc Al Al Al Sc Al", "substrate_atoms": 100, "positions_from_the_learned_potential_A": [[0.89, 4.56, 7.22], [4.71, 0.27, 7.28], [4.1, 2.51, 7.29], [7.11, 6.4, 7.42], [1.66, 2.4, 7.51], [4.95, 6.99, 7.48], [2.65, 7.5, 7.5], [-0.66, 2.12, 7.76], [-1.37, 4.48, 7.67], [2.57, 0.05, 7.83], [1.82, 5.77, 9.0], [5.63, 8.33, 9.17], [5.63, 0.94, 9.25], [4.32, 5.66, 9.21], [4.75, 3.27, 9.39], [-1.8, 7.83, 9.29], [7.13, 3.61, 9.48], [2.26, 3.37, 9.53], [-0.55, 5.78, 9.48], [8.03, 1.32, 9.6], [-0.79, 9.17, 11.08], [4.72, 7.08, 11.18], [2.24, 6.9, 11.15], [-0.53, 2.46, 11.3], [-1.62, 4.64, 11.38], [4.9, 0.01, 11.38], [7.09, 6.81, 11.43], [4.31, 2.36, 11.59], [1.83, 2.19, 11.59], [7.34, 0.05, 11.68], [-1.45, 7.97, 13.14], [7.1, 3.46, 13.21], [4.31, 5.95, 13.22], [-0.55, 5.64, 13.3], [1.82, 6.05, 13.36], [8.37, 1.42, 13.36], [2.23, 3.67, 13.43], [0.9, 8.36, 13.51], [0.9, 0.9, 13.52], [4.72, 3.6, 13.59], [4.17, 9.25, 15.07], [7.99, 4.76, 15.14], [-2.49, 7.17, 15.16], [4.06, 2.02, 15.28], [4.91, 6.94, 15.37], [1.64, 2.31, 15.37], [-0.78, 2.61, 15.46], [2.49, 6.72, 15.58], [1.82, 9.12, 15.6], [5.65, 4.64, 15.67], [8.37, 1.02, 17.14], [2.38, 3.73, 17.21], [-0.9, 5.52, 17.23], [1.04, 0.95, 17.3], [-1.82, 7.83, 17.37], [4.72, 3.21, 17.37], [0.55, 8.24, 17.44], [5.5, 7.94, 17.51], [5.99, 1.17, 17.53], [1.45, 5.92, 17.6], [5.76, 4.56, 19.07], [1.45, 2.45, 19.15], [8.77, 2.27, 19.16], [2.72, 7.07, 19.29], [4.91, 0.0, 19.37], [-1.64, 4.63, 19.37], [3.82, 2.18, 19.46], [-2.23, 6.98, 19.59], [5.09, 6.81, 19.6], [0.78, 4.7, 19.67], [5.09, 3.34, 21.13], [0.59, 8.08, 21.26], [1.03, 1.32, 21.25], [5.99, 1.01, 21.33], [8.35, 1.4, 21.32], [1.81, 6.03, 21.36], [5.49, 8.25, 21.53], [7.45, 3.72, 21.52], [4.15, 5.51, 21.53], [-1.79, 8.24, 21.54], [0.83, 4.67, 23.14], [4.77, 0.12, 23.17], [4.08, 2.52, 23.18], [7.38, 6.69, 23.27], [1.64, 2.32, 23.39], [4.94, 6.85, 23.36], [2.56, 7.22, 23.51], [9.04, 2.12, 23.54], [-1.5, 4.48, 23.6], [2.41, 0.04, 23.62], [1.71, 5.77, 25.16], [5.59, 8.16, 25.22], [5.72, 1.01, 25.28], [4.18, 5.69, 25.97], [4.8, 3.34, 25.27], [-1.73, 7.95, 25.24], [7.3, 3.54, 25.96], [2.38, 3.43, 25.4], [-0.69, 5.77, 25.39], [8.13, 1.16, 25.41], [1.2, 5.16, 37.57], [2.9, 7.57, 37.58], [3.69, 5.21, 36.1], [2.05, 2.9, 36.33], [2.88, 7.54, 34.72], [1.23, 5.2, 34.72], [2.05, 2.9, 33.24], [3.69, 5.21, 33.24], [1.23, 5.19, 31.77], [2.89, 7.54, 31.77], [3.69, 5.21, 30.4], [2.05, 2.9, 30.29], [2.86, 7.52, 28.86], [1.19, 5.18, 28.78], [1.99, 2.83, 27.28], [3.67, 5.15, 27.66], [4.47, 2.85, 37.57], [6.17, 5.26, 37.58], [6.96, 2.9, 36.1], [5.32, 0.58, 36.33], [6.16, 5.23, 34.72], [4.5, 2.88, 34.72], [5.33, 0.59, 33.24], [6.96, 2.9, 33.24], [4.5, 2.89, 31.77], [6.15, 5.22, 31.78], [6.96, 2.9, 30.4], [5.34, 0.59, 30.28], [6.14, 5.23, 28.92], [4.46, 2.83, 28.77], [5.26, 0.51, 27.21], [6.87, 2.89, 27.66], [-2.07, 7.48, 37.57], [2.9, 0.63, 37.58], [0.41, 7.52, 36.1], [-1.22, 5.21, 36.33], [2.88, 0.6, 34.72], [-2.05, 7.51, 34.72], [-1.22, 5.21, 33.24], [0.42, 7.53, 33.24], [-2.05, 7.51, 31.76], [2.88, 0.59, 31.76], [0.42, 7.51, 30.42], [-1.22, 5.22, 30.31], [2.85, 0.55, 28.87], [-2.08, 7.47, 28.75], [-1.28, 5.09, 27.22], [0.42, 7.53, 27.64], [7.74, 0.54, 37.57], [-0.37, 2.94, 37.58], [0.41, 0.58, 36.1], [5.32, 7.52, 36.33], [-0.39, 2.91, 34.72], [7.77, 0.57, 34.72], [5.33, 7.53, 33.24], [0.42, 0.59, 33.24], [7.77, 0.57, 31.77], [-0.4, 2.91, 31.77], [0.41, 0.58, 30.42], [5.33, 7.53, 30.29], [-0.42, 2.86, 28.87], [7.76, 0.52, 28.75], [5.22, 7.39, 27.13], [0.44, 0.57, 27.61]], "relaxed_positions_A": [[0.89, 4.56, 7.22], [4.71, 0.27, 7.28], [4.1, 2.51, 7.29], [7.11, 6.4, 7.42], [1.66, 2.4, 7.51], [4.95, 6.99, 7.48], [2.65, 7.5, 7.5], [-0.66, 2.12, 7.76], [-1.37, 4.48, 7.67], [2.57, 0.05, 7.83], [1.82, 5.77, 9.0], [5.63, 8.33, 9.17], [5.63, 0.94, 9.25], [4.32, 5.66, 9.21], [4.75, 3.27, 9.39], [-1.8, 7.83, 9.29], [7.13, 3.61, 9.48], [2.26, 3.37, 9.53], [-0.55, 5.78, 9.48], [8.03, 1.32, 9.6], [-0.79, 9.17, 11.08], [4.72, 7.08, 11.18], [2.24, 6.9, 11.15], [-0.53, 2.46, 11.3], [-1.62, 4.64, 11.38], [4.9, 0.01, 11.38], [7.09, 6.81, 11.43], [4.31, 2.36, 11.59], [1.83, 2.19, 11.59], [7.34, 0.05, 11.68], [-1.45, 7.97, 13.14], [7.1, 3.46, 13.21], [4.31, 5.95, 13.22], [-0.55, 5.64, 13.3], [1.82, 6.05, 13.36], [8.37, 1.42, 13.36], [2.23, 3.67, 13.43], [0.9, 8.36, 13.51], [0.9, 0.9, 13.52], [4.72, 3.6, 13.59], [4.17, 9.25, 15.07], [7.99, 4.76, 15.14], [-2.49, 7.17, 15.16], [4.06, 2.02, 15.28], [4.91, 6.94, 15.37], [1.64, 2.31, 15.37], [-0.78, 2.61, 15.46], [2.49, 6.72, 15.58], [1.82, 9.12, 15.6], [5.65, 4.64, 15.67], [8.37, 1.02, 17.14], [2.38, 3.73, 17.21], [-0.9, 5.52, 17.23], [1.04, 0.95, 17.3], [-1.82, 7.83, 17.37], [4.72, 3.21, 17.37], [0.55, 8.24, 17.44], [5.5, 7.94, 17.51], [5.99, 1.17, 17.53], [1.45, 5.92, 17.6], [5.76, 4.56, 19.07], [1.45, 2.45, 19.15], [8.77, 2.27, 19.16], [2.72, 7.07, 19.29], [4.91, 0.0, 19.37], [-1.64, 4.63, 19.37], [3.82, 2.18, 19.46], [-2.23, 6.98, 19.59], [5.09, 6.81, 19.6], [0.78, 4.7, 19.67], [5.12, 3.35, 21.18], [0.58, 8.1, 21.25], [1.03, 1.34, 21.24], [6.0, 1.01, 21.33], [8.36, 1.4, 21.35], [1.81, 6.05, 21.38], [5.51, 8.25, 21.5], [7.48, 3.72, 21.5], [4.12, 5.51, 21.5], [-1.8, 8.25, 21.56], [0.84, 4.67, 23.14], [4.76, 0.13, 23.2], [4.05, 2.49, 23.19], [7.4, 6.71, 23.27], [1.65, 2.36, 23.39], [4.94, 6.83, 23.38], [2.53, 7.2, 23.5], [9.03, 2.11, 23.58], [-1.54, 4.47, 23.64], [2.39, 0.05, 23.64], [1.7, 5.76, 25.17], [5.61, 8.12, 25.26], [5.69, 1.0, 25.3], [4.16, 5.73, 25.99], [4.83, 3.35, 25.27], [-1.74, 7.93, 25.24], [7.35, 3.55, 25.98], [2.34, 3.41, 25.44], [-0.71, 5.75, 25.42], [8.09, 1.11, 25.41], [1.19, 5.15, 37.65], [2.89, 7.55, 37.65], [3.68, 5.2, 36.18], [2.04, 2.88, 36.4], [2.87, 7.52, 34.79], [1.22, 5.18, 34.79], [2.04, 2.88, 33.32], [3.68, 5.2, 33.31], [1.22, 5.18, 31.84], [2.88, 7.52, 31.83], [3.67, 5.19, 30.45], [2.05, 2.89, 30.37], [2.86, 7.52, 28.92], [1.19, 5.2, 28.84], [2.01, 2.86, 27.34], [3.67, 5.16, 27.67], [4.46, 2.83, 37.65], [6.16, 5.24, 37.65], [6.95, 2.88, 36.18], [5.31, 0.57, 36.4], [6.15, 5.21, 34.79], [4.49, 2.87, 34.79], [5.32, 0.57, 33.32], [6.95, 2.88, 33.31], [4.49, 2.87, 31.84], [6.14, 5.21, 31.83], [6.95, 2.88, 30.46], [5.33, 0.57, 30.35], [6.14, 5.21, 28.96], [4.47, 2.85, 28.85], [5.27, 0.55, 27.28], [6.9, 2.88, 27.66], [-2.08, 7.46, 37.65], [2.89, 0.61, 37.65], [0.4, 7.51, 36.18], [-1.23, 5.19, 36.4], [2.87, 0.58, 34.79], [-2.06, 7.5, 34.79], [-1.23, 5.2, 33.32], [0.41, 7.51, 33.31], [-2.06, 7.49, 31.83], [2.88, 0.59, 31.83], [0.41, 7.51, 30.47], [-1.23, 5.2, 30.36], [2.85, 0.55, 28.93], [-2.06, 7.48, 28.82], [-1.28, 5.07, 27.25], [0.43, 7.54, 27.65], [7.73, 0.52, 37.65], [-0.38, 2.93, 37.65], [0.4, 0.57, 36.18], [5.31, 7.51, 36.4], [-0.4, 2.9, 34.79], [7.76, 0.55, 34.79], [5.32, 7.51, 33.32], [0.41, 0.57, 33.31], [7.76, 0.55, 31.84], [-0.41, 2.9, 31.84], [0.41, 0.57, 30.48], [5.32, 7.52, 30.34], [-0.42, 2.86, 28.94], [7.77, 0.52, 28.82], [5.22, 7.38, 27.17], [0.42, 0.57, 27.67]], "largest_force_eV_per_A": 0.055}, "run_times": ["structure search with the learned potential PET-MAD and D3 (164 atoms): 425 s on 16 vCPUs (AMD EPYC).", "r²SCAN+rVV10 potentials and edges of a bulk crystal in our DFT code (40 atoms): 14 s on 16 vCPUs (AMD EPYC).", "HSE06 band edges of a bulk crystal in our DFT code (40 atoms): 18 s on 60 vCPUs (AMD EPYC).", "r²SCAN+rVV10 relaxation of a slab in our DFT code, 7 runs (64 to 164 atoms): 31 to 882 s each on 16 vCPUs (Intel Xeon).", "r²SCAN+rVV10 single point of a slab in our DFT code, 7 runs (64 to 164 atoms): 54 to 825 s each on 16 vCPUs (Intel Xeon)."]}